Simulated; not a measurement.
{"material": "I4₁/a ZrGeO₄(001) on Aea2 Si₂CN₄(100)", "family": "junctions of semiconductors and insulators", "design": {"substrate": "Si2CN4", "film": "ZrGeO4", "fit": 1}, "method": "One abrupt interface between two stoichiometric slabs in vacuum, at 0 K, with the film strained to the substrate. Indices are on the axes of each space group's standard setting. Each crystal was relaxed beforehand in r²SCAN+rVV10 in VASP. The learned potential PET-MAD ranked its faces and endings, and with D3 chose the arrangement, and but for magnetic metals and some other magnets set the film's thinning and inner displacements and each slab's far face, which DFT holds as they are. r²SCAN+rVV10 in our DFT code (PAW, 480 eV, dipole correction) relaxed up to 6 Å on each side of the interface, and the same atoms of each slab alone, for up to three pairs of endings. The values are those of the pair with the highest work of separation less the cost of its two cuts, which is the potential's less what the bare slabs gain in DFT. Band edges are those of the unstrained bulk crystals in HSE06, plus any spin–orbit shift from r²SCAN in VASP, lined up by the atoms' potentials in each slab's middle, and followed to the interface along any field there.", "check_against_measurements": {"summary": "The valence offsets were compared with published measurements on 103 pairs, whatever face was measured, and the conduction offsets on 40, many of them derived from measured gaps. They were 0.91 and 0.93 eV off (root mean square). Half of the valence offsets were within 0.38 eV, but 19 missed by over 1 eV, and the worst by 3.9 eV. Sorted afterwards, those with a face that is said to be made neutral by a partly filled plane, or with a warning of a field, did no better than predicting no change, and those with a gap of over 6 eV were about 1.2 eV off. The work and the dipole are unchecked. About a fifth of the library was added after this comparison: most of its magnets, ordered alloys and semimetals, every crystal of over 24 atoms, and those with Pr, Nd or a noble gas.", "properties": {"valence offset": {"bar": "missed, with a mean error in a change of 0.92 eV, against a bar of 0.35 and 1.76 for predicting no change", "least_change_taken_as_resolved": "0.95 eV"}, "conduction offset": {"bar": "missed, with a mean error in a change of 0.70 eV, against a bar of 0.35 and 1.42 for predicting no change", "least_change_taken_as_resolved": "0.95 eV"}}}, "known_limit": "Our DFT code often warns that a k-mesh, which is shifted off Γ, lacks the crystal's symmetry. For 107 bulk crystals with that warning, the HSE06 gaps were within 0.1 eV of VASP's. Its effect on the slabs is untested.", "warnings": ["Nothing tests how far the two crystals would react in time, or whether this interface could be grown. Other faces, endings or oxygen contents can give very different values."], "substrate": {"formula": "Si2CN4", "space_group": "Aea2", "lattice_lengths_A": [5.447, 13.937, 4.835], "face": "(100)", "cells_in_the_ending": 1, "outer_planes_before_relaxing": "SiN, CN₂ at 0.7 Å, SiN at 1.3 Å, SiN at 2.8 Å", "on_the_relaxed_bare_face": "each element's outermost atom lies at a depth of 0.0 Å for N, 0.4 Å for C and 0.5 Å for Si", "hse06_gap_eV": 5.77, "r2scan_rvv10_gap_without_spin_orbit_coupling_eV": 4.9, "spin_orbit_coupling_included": false, "bare_ionisation_energy_eV": 7.69, "bare_electron_affinity_eV": 1.92}, "film": {"formula": "ZrGeO4", "space_group": "I4_1/a", "lattice_lengths_A": [4.869, 4.869, 10.553], "face": "(001)", "cells_in_the_ending": 1, "outer_planes_before_relaxing": "O₂, ZrGe at 0.9 Å, O₂ at 1.7 Å, O₂ at 2.6 Å", "on_the_relaxed_bare_face": "each element's outermost atom lies at a depth of 0.0 Å for O, 0.8 Å for Ge and 1.0 Å for Zr", "note": "The lattice lengths are the unstrained crystal's, and the bare levels the strained film's.", "hse06_gap_eV": 5.82, "r2scan_rvv10_gap_without_spin_orbit_coupling_eV": 4.63, "spin_orbit_coupling_included": true, "bare_ionisation_energy_eV": 8.85, "bare_electron_affinity_eV": 3.03}, "fit": "3 cells of ZrGeO₄(001) on 2 of Si₂CN₄(100), with [100] along [001], in 67.4 Å² and 224 atoms; the film is strained by −0.7% and −4.6% in the plane and +2.6% along its normal", "values": {"valence_offset_eV": -1.74, "conduction_offset_eV": -1.69, "work_of_separation_J_per_m2": 1.6, "shortest_distance_across_A": 1.65, "interface_dipole_eV": -0.58, "alignment": "staggered (type II), with the lower conduction edge in ZrGeO₄ and the higher valence edge in Si₂CN₄"}, "standard_errors": {}, "definitions": {"valence_offset_eV": "The film's valence edge less the substrate's.", "conduction_offset_eV": "The film's conduction edge less the substrate's.", "work_of_separation_J_per_m2": "The energy to part the interface into two relaxed slabs, with the film still strained.", "shortest_distance_across_A": "The shortest distance between an atom of the substrate and one of the film.", "interface_dipole_eV": "How far joining raises the film's levels against the substrate's, from where a common vacuum level puts them."}, "search": ["the learned potential PET-MAD, with D3's dispersion, relaxed 32 placings, and has a work of separation of 1.67 J/m² for this one", "Si₂CN₄ ends, before relaxing and in one cell of its face, in SiN, CN₂ at 0.7 Å, SiN at 1.3 Å, SiN at 2.8 Å", "ZrGeO₄ ends, before relaxing and in one cell of its face, in O₂, ZrGe at 0.9 Å, O₂ at 1.7 Å, O₂ at 2.6 Å"], "other_endings": [], "bonding": "shortest distance across 1.65 Å (O–Si, the film's atom first); contacts within 1.17 times their covalent radii and 0.7 Å of both atoms' shortest: O–Si 3.0 per nm² at 1.65–1.67 Å, Ge–N 1.5 per nm² at 1.89 Å, Zr–N 1.5 per nm² at 2.23 Å", "structure": {"cell_A": [[4.835, 0.0, 0.0], [0.0, 13.937, 0.0], [0.0, 0.0, 50.4]], "symbols": "N Si N C N Si N N Si N C N Si N N Si N C N Si N N Si N C N Si N N Si N C N Si N N Si N C N Si N N Si N C N Si N N Si N C N Si N N Si N C N Si N N Si N C N Si N N Si N C N Si N N Si N C N Si N N Si N C N Si N N Si N C N Si N O O Zr Ge O O O O Zr Ge O O O O Zr Ge O O O O Zr Ge O O O O Zr Ge O O O O Zr Ge O O O O Zr Ge O O O O Zr Ge O O O O Zr Ge O O O O Zr Ge O O O O Zr Ge O O O O Zr Ge O O O O Zr Ge O O O O Zr Ge O O O O Zr Ge O O O O Zr Ge O O O O Zr Ge O O O O Zr Ge O O O O Zr Ge O O O O Zr Ge O O O O Zr Ge O O", "substrate_atoms": 98, "positions_from_the_learned_potential_A": [[4.1, 2.68, 6.69], [2.61, 2.33, 7.18], [1.89, 0.84, 7.12], [2.13, 13.57, 7.15], [4.68, 5.42, 7.18], [4.81, 3.79, 7.71], [1.66, 3.5, 7.98], [4.1, 3.74, 9.32], [2.42, 4.1, 9.44], [2.15, 5.76, 9.62], [4.62, 13.9, 9.92], [4.61, 1.13, 10.21], [0.0, 2.79, 10.55], [1.67, 3.19, 10.71], [4.1, 3.17, 12.06], [2.42, 2.82, 12.21], [2.14, 1.2, 12.6], [2.18, 0.0, 12.74], [4.56, 5.77, 12.88], [0.01, 4.15, 13.27], [1.68, 3.8, 13.42], [4.1, 3.8, 14.78], [2.42, 4.15, 14.94], [2.14, 5.77, 15.32], [4.59, 0.0, 15.46], [4.56, 1.2, 15.6], [0.01, 2.82, 15.99], [1.68, 3.17, 16.14], [4.1, 3.17, 17.51], [2.42, 2.82, 17.66], [2.14, 1.2, 18.05], [2.18, 0.0, 18.19], [4.56, 5.77, 18.33], [0.01, 4.15, 18.71], [1.68, 3.8, 18.87], [4.12, 3.75, 20.23], [2.44, 4.06, 20.41], [2.17, 5.66, 20.88], [4.63, 13.83, 20.8], [4.65, 1.09, 20.68], [0.05, 2.65, 21.32], [1.71, 3.01, 21.56], [4.14, 2.82, 22.87], [2.49, 2.35, 23.0], [2.37, 0.64, 22.8], [2.39, 13.45, 23.22], [0.19, 5.38, 23.58], [0.25, 3.74, 23.99], [1.7, 2.97, 24.35], [1.68, 9.65, 6.69], [0.19, 9.3, 7.18], [4.3, 7.8, 7.12], [4.55, 6.6, 7.15], [2.27, 12.39, 7.18], [2.4, 10.76, 7.71], [4.08, 10.46, 7.98], [1.68, 10.71, 9.32], [0.0, 11.07, 9.44], [4.56, 12.73, 9.62], [2.2, 6.93, 9.92], [2.19, 8.1, 10.21], [2.42, 9.76, 10.55], [4.09, 10.16, 10.71], [1.68, 10.14, 12.06], [0.01, 9.78, 12.21], [4.56, 8.16, 12.6], [4.59, 6.97, 12.74], [2.14, 12.74, 12.88], [2.42, 11.12, 13.27], [4.1, 10.77, 13.42], [1.68, 10.77, 14.78], [0.01, 11.12, 14.94], [4.56, 12.74, 15.32], [2.18, 6.97, 15.46], [2.14, 8.16, 15.6], [2.42, 9.78, 15.99], [4.1, 10.14, 16.14], [1.68, 10.14, 17.51], [0.01, 9.78, 17.66], [4.56, 8.16, 18.05], [4.59, 6.97, 18.19], [2.14, 12.74, 18.33], [2.42, 11.12, 18.71], [4.1, 10.77, 18.87], [1.67, 10.73, 20.21], [4.82, 11.04, 20.41], [4.55, 12.63, 20.91], [2.2, 6.85, 20.74], [2.18, 8.05, 20.58], [2.4, 9.59, 21.26], [4.05, 9.98, 21.53], [1.62, 9.72, 22.8], [4.81, 9.27, 22.93], [4.59, 7.58, 22.73], [4.81, 6.48, 23.17], [2.41, 12.31, 23.6], [2.46, 10.66, 23.96], [3.99, 9.97, 24.26], [0.27, 5.84, 43.71], [2.37, 3.57, 43.71], [3.74, 4.71, 42.71], [1.32, 2.38, 42.93], [0.11, 3.24, 41.96], [2.53, 6.17, 41.96], [2.63, 3.89, 40.92], [0.01, 5.53, 40.92], [3.73, 7.03, 40.05], [1.32, 4.71, 40.1], [2.16, 5.95, 39.19], [0.48, 3.46, 39.19], [2.89, 3.47, 38.26], [4.58, 5.94, 38.25], [1.32, 2.38, 37.37], [3.74, 4.71, 37.35], [2.45, 5.51, 36.47], [0.19, 3.9, 36.47], [0.19, 6.22, 35.54], [2.45, 3.19, 35.55], [1.32, 4.7, 34.65], [3.74, 2.38, 34.67], [4.58, 3.62, 33.76], [2.89, 5.79, 33.76], [0.47, 5.79, 32.84], [2.16, 3.62, 32.84], [3.74, 4.71, 31.96], [1.32, 2.38, 31.93], [0.03, 3.19, 31.06], [2.61, 6.22, 31.06], [2.61, 3.89, 30.13], [0.06, 5.52, 30.13], [3.81, 7.03, 29.24], [1.33, 4.68, 29.25], [2.23, 5.95, 28.41], [0.44, 3.48, 28.33], [2.8, 3.51, 27.43], [4.62, 5.9, 27.4], [1.37, 2.35, 26.49], [3.59, 4.79, 26.55], [2.45, 5.66, 25.59], [4.57, 3.68, 25.57], [0.27, 10.49, 43.71], [2.37, 8.21, 43.71], [3.74, 9.35, 42.71], [1.32, 7.03, 42.93], [0.11, 7.89, 41.96], [2.53, 10.82, 41.96], [2.63, 8.53, 40.92], [0.01, 10.17, 40.92], [3.73, 11.67, 40.05], [1.32, 9.35, 40.1], [2.16, 10.59, 39.19], [0.48, 8.11, 39.19], [2.89, 8.12, 38.26], [4.58, 10.59, 38.25], [1.32, 7.03, 37.37], [3.74, 9.35, 37.35], [2.45, 10.16, 36.47], [0.19, 8.54, 36.47], [0.19, 10.87, 35.54], [2.45, 7.84, 35.55], [1.32, 9.35, 34.65], [3.74, 7.03, 34.67], [4.58, 8.27, 33.76], [2.89, 10.44, 33.76], [0.47, 10.44, 32.84], [2.16, 8.27, 32.84], [3.74, 9.35, 31.96], [1.32, 7.03, 31.93], [0.03, 7.84, 31.06], [2.61, 10.87, 31.06], [2.64, 8.54, 30.07], [0.0, 10.16, 30.1], [3.67, 11.65, 29.23], [1.32, 9.37, 29.27], [2.07, 10.64, 28.38], [0.53, 8.1, 28.37], [2.98, 8.28, 27.03], [4.49, 10.54, 27.18], [1.44, 7.03, 26.66], [4.01, 9.3, 25.99], [1.88, 10.46, 25.45], [0.37, 8.11, 25.49], [0.27, 1.2, 43.71], [2.37, 12.86, 43.71], [3.74, 0.06, 42.71], [1.32, 11.67, 42.93], [0.11, 12.53, 41.96], [2.53, 1.53, 41.96], [2.63, 13.18, 40.92], [0.01, 0.88, 40.92], [3.73, 2.38, 40.05], [1.32, 0.06, 40.1], [2.16, 1.3, 39.19], [0.48, 12.75, 39.19], [2.89, 12.76, 38.26], [4.58, 1.3, 38.25], [1.32, 11.67, 37.37], [3.74, 0.06, 37.35], [2.45, 0.87, 36.47], [0.19, 13.19, 36.47], [0.19, 1.57, 35.54], [2.45, 12.48, 35.55], [1.32, 0.06, 34.65], [3.74, 11.67, 34.67], [4.58, 12.91, 33.76], [2.89, 1.15, 33.76], [0.47, 1.15, 32.84], [2.16, 12.91, 32.84], [3.74, 0.06, 31.96], [1.32, 11.67, 31.93], [0.03, 12.48, 31.06], [2.61, 1.57, 31.06], [2.59, 13.17, 30.15], [0.02, 0.89, 30.14], [3.74, 2.39, 29.22], [1.32, 0.08, 29.31], [2.16, 1.31, 28.38], [0.39, 12.81, 28.43], [2.85, 12.77, 27.47], [4.59, 1.33, 27.33], [1.17, 11.84, 26.68], [3.71, 0.05, 26.52], [2.42, 0.84, 25.7], [0.04, 13.09, 25.6]], "relaxed_positions_A": [[4.1, 2.68, 6.69], [2.61, 2.33, 7.18], [1.89, 0.84, 7.12], [2.13, 13.57, 7.15], [4.68, 5.42, 7.18], [4.81, 3.79, 7.71], [1.66, 3.5, 7.98], [4.1, 3.74, 9.32], [2.42, 4.1, 9.44], [2.15, 5.76, 9.62], [4.62, 13.9, 9.92], [4.61, 1.13, 10.21], [0.0, 2.79, 10.55], [1.67, 3.19, 10.71], [4.1, 3.17, 12.06], [2.42, 2.82, 12.21], [2.14, 1.2, 12.6], [2.18, 0.0, 12.74], [4.56, 5.77, 12.88], [0.01, 4.15, 13.27], [1.68, 3.8, 13.42], [4.1, 3.8, 14.78], [2.42, 4.15, 14.94], [2.14, 5.77, 15.32], [4.59, 0.0, 15.46], [4.56, 1.2, 15.6], [0.01, 2.82, 15.99], [1.68, 3.17, 16.14], [4.1, 3.17, 17.51], [2.42, 2.82, 17.66], [2.14, 1.2, 18.05], [2.18, 0.0, 18.19], [4.56, 5.77, 18.33], [0.01, 4.15, 18.71], [1.68, 3.8, 18.87], [4.12, 3.76, 20.23], [2.43, 4.06, 20.41], [2.14, 5.66, 20.89], [4.61, 13.83, 20.81], [4.63, 1.09, 20.69], [0.04, 2.64, 21.32], [1.71, 2.99, 21.56], [4.13, 2.81, 22.88], [2.48, 2.34, 23.0], [2.33, 0.62, 22.85], [2.33, 13.45, 23.32], [0.18, 5.38, 23.58], [0.25, 3.74, 23.98], [1.7, 2.97, 24.36], [1.68, 9.65, 6.69], [0.19, 9.3, 7.18], [4.3, 7.8, 7.12], [4.55, 6.6, 7.15], [2.27, 12.39, 7.18], [2.4, 10.76, 7.71], [4.08, 10.46, 7.98], [1.68, 10.71, 9.32], [0.0, 11.07, 9.44], [4.56, 12.73, 9.62], [2.2, 6.93, 9.92], [2.19, 8.1, 10.21], [2.42, 9.76, 10.55], [4.09, 10.16, 10.71], [1.68, 10.14, 12.06], [0.01, 9.78, 12.21], [4.56, 8.16, 12.6], [4.59, 6.97, 12.74], [2.14, 12.74, 12.88], [2.42, 11.12, 13.27], [4.1, 10.77, 13.42], [1.68, 10.77, 14.78], [0.01, 11.12, 14.94], [4.56, 12.74, 15.32], [2.18, 6.97, 15.46], [2.14, 8.16, 15.6], [2.42, 9.78, 15.99], [4.1, 10.14, 16.14], [1.68, 10.14, 17.51], [0.01, 9.78, 17.66], [4.56, 8.16, 18.05], [4.59, 6.97, 18.19], [2.14, 12.74, 18.33], [2.42, 11.12, 18.71], [4.1, 10.77, 18.87], [1.68, 10.74, 20.22], [4.83, 11.04, 20.41], [4.53, 12.63, 20.92], [2.19, 6.85, 20.76], [2.18, 8.05, 20.61], [2.42, 9.59, 21.27], [4.08, 9.98, 21.53], [1.66, 9.73, 22.82], [4.84, 9.29, 22.93], [4.59, 7.61, 22.77], [4.81, 6.5, 23.18], [2.31, 12.33, 23.81], [2.49, 10.66, 23.99], [4.05, 10.03, 24.27], [0.25, 5.84, 43.7], [2.35, 3.56, 43.7], [3.71, 4.7, 42.71], [1.3, 2.38, 42.92], [0.08, 3.24, 41.95], [2.51, 6.17, 41.95], [2.61, 3.88, 40.92], [-0.01, 5.52, 40.92], [3.71, 7.02, 40.05], [1.29, 4.7, 40.09], [2.13, 5.94, 39.18], [0.46, 3.46, 39.18], [2.87, 3.47, 38.25], [4.56, 5.94, 38.25], [1.3, 2.38, 37.37], [3.71, 4.7, 37.34], [2.43, 5.51, 36.47], [0.17, 3.89, 36.47], [0.17, 6.21, 35.54], [2.43, 3.19, 35.54], [1.3, 4.7, 34.64], [3.71, 2.38, 34.66], [4.55, 3.62, 33.76], [2.87, 5.79, 33.76], [0.45, 5.79, 32.84], [2.14, 3.61, 32.84], [3.71, 4.7, 31.95], [1.3, 2.38, 31.93], [0.01, 3.19, 31.05], [2.58, 6.21, 31.05], [2.58, 3.88, 30.13], [0.03, 5.52, 30.12], [3.77, 7.03, 29.22], [1.3, 4.68, 29.24], [2.2, 5.95, 28.4], [0.42, 3.47, 28.33], [2.77, 3.51, 27.43], [4.59, 5.88, 27.41], [1.35, 2.35, 26.47], [3.56, 4.79, 26.52], [2.42, 5.67, 25.58], [4.56, 3.68, 25.56], [0.25, 10.49, 43.7], [2.35, 8.21, 43.7], [3.71, 9.35, 42.71], [1.3, 7.02, 42.92], [0.08, 7.88, 41.95], [2.51, 10.81, 41.95], [2.61, 8.53, 40.92], [-0.01, 10.17, 40.92], [3.71, 11.67, 40.05], [1.29, 9.35, 40.09], [2.13, 10.59, 39.18], [0.46, 8.1, 39.18], [2.87, 8.11, 38.25], [4.56, 10.58, 38.25], [1.3, 7.02, 37.37], [3.71, 9.35, 37.34], [2.43, 10.15, 36.47], [0.17, 8.54, 36.47], [0.17, 10.86, 35.54], [2.43, 7.83, 35.54], [1.3, 9.34, 34.64], [3.71, 7.02, 34.66], [4.55, 8.26, 33.76], [2.87, 10.43, 33.76], [0.45, 10.43, 32.84], [2.14, 8.26, 32.84], [3.71, 9.35, 31.95], [1.3, 7.02, 31.93], [0.01, 7.83, 31.05], [2.58, 10.86, 31.05], [2.61, 8.54, 30.08], [-0.01, 10.16, 30.1], [3.65, 11.64, 29.21], [1.3, 9.36, 29.26], [2.06, 10.64, 28.36], [0.5, 8.09, 28.38], [2.93, 8.26, 27.1], [4.49, 10.54, 27.19], [1.39, 7.03, 26.65], [3.9, 9.33, 26.01], [1.99, 10.35, 25.53], [0.27, 8.1, 25.54], [0.25, 1.19, 43.7], [2.35, 12.85, 43.7], [3.71, 0.06, 42.71], [1.3, 11.67, 42.92], [0.08, 12.53, 41.95], [2.51, 1.52, 41.95], [2.61, 13.17, 40.92], [-0.01, 0.88, 40.92], [3.71, 2.38, 40.05], [1.29, 0.05, 40.09], [2.13, 1.3, 39.18], [0.46, 12.75, 39.18], [2.87, 12.76, 38.25], [4.56, 1.29, 38.25], [1.3, 11.67, 37.37], [3.71, 0.05, 37.34], [2.43, 0.86, 36.47], [0.17, 13.18, 36.47], [0.17, 1.57, 35.54], [2.43, 12.48, 35.54], [1.3, 0.05, 34.64], [3.71, 11.67, 34.66], [4.55, 12.91, 33.76], [2.87, 1.14, 33.76], [0.45, 1.14, 32.84], [2.14, 12.91, 32.84], [3.71, 0.06, 31.95], [1.3, 11.67, 31.93], [0.01, 12.48, 31.05], [2.58, 1.57, 31.05], [2.57, 13.16, 30.14], [0.0, 0.88, 30.13], [3.72, 2.38, 29.21], [1.3, 0.07, 29.28], [2.14, 1.3, 28.37], [0.38, 12.79, 28.4], [2.82, 12.76, 27.45], [4.58, 1.32, 27.33], [1.16, 11.82, 26.62], [3.68, 0.05, 26.51], [2.4, 0.85, 25.7], [0.02, 13.09, 25.6]], "largest_force_eV_per_A": 0.04}, "notes_on_the_results": {"warnings": ["In the slab of ZrGeO₄, the elements' potentials have shifted from the bulk's by amounts that differ by 0.28 eV, and their mean places its edges."]}, "run_times": ["structure search with the learned potential PET-MAD and D3 (224 atoms): 1,096 s on 16 vCPUs (AMD EPYC).", "r²SCAN+rVV10 potentials and edges of a bulk crystal in our DFT code, 2 runs (12 to 14 atoms): 5 to 6 s each on 16 vCPUs (AMD EPYC).", "HSE06 band edges of a bulk crystal in our DFT code, 2 runs (12 to 14 atoms): 14 to 16 s each on 16 vCPUs (AMD EPYC).", "r²SCAN+rVV10 relaxation of a slab in our DFT code, 3 runs (98 to 224 atoms): 107 to 1,052 s each on 16 vCPUs (AMD EPYC, Intel Xeon).", "r²SCAN+rVV10 single point of a slab in our DFT code, 3 runs (98 to 224 atoms): 45 to 315 s each on 16 vCPUs (AMD EPYC)."]}